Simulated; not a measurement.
{"title": "Diffusion of Ni through WSi₂, as an interstitial", "series": ["Guests in WSi₂, between the sites", "Ni in silicides, between the sites"], "method": "Plane-wave PAW DFT in our DFT code, in a neutral periodic cell of the ideal crystal, of fixed size, at 0 K, with no zero-point energy or spin–orbit coupling. The learned potentials PET-MAD-S 1.6 and PET-OMat-S 1.0 proposed starting structures, and give none of the values. r²SCAN relaxed them with quicker settings: a 2×2×2 k-mesh, a smearing of 0.2 eV, coarser grids, larger cores for a host's late metals, and plane waves that fade out around 390 eV. r²SCAN's energies are single points at those structures, on a 5×5×5 mesh (interpolated from a coarser one) with that cutoff at 510 eV and a search for lower electronic and magnetic states, and are extrapolated from a smearing of 0.1 eV to none. PBEsol, RPBE and optB86b-vdW gave single points on the coarse mesh, with spin only where r²SCAN has moments and with those structures stretched to each one's own lattice, and take r²SCAN's correction for the mesh.", "search": "As the barrier was high, each potential led a search of its own. In the one that is kept, the potential found 5 forms and tried 54 paths between them. Over both, r²SCAN made 17 relaxations, screened the saddles that could matter by single points, and made 7 climbing-image elastic bands, from bent starts. No saddle's vibrations were calculated. The search lets the guest push out a host atom that stays near, but adds no other defect to the ideal crystal. This is diffusion through the perfect lattice, while in a real film grain boundaries are often much faster.", "definitions": "The migration barrier is the highest saddle of the lowest path found on which the guest can travel without end, over the defect's lowest form. The highest saddle over the guest's own element is the solution energy plus the barrier. The guest comes from face-centred cubic Ni, whose atoms' moments, in μB, are 0.7 in r²SCAN, 0.6 in PBEsol, 0.7 in RPBE and 0.6 in optB86b-vdW. A relaxation volume is by how much the defect would swell the crystal at a fixed shape (which the bulk modulus also assumes), and directions are on the conventional cell's three axes.", "known_errors": "Interstitials' barriers in compounds haven't been checked against measurements. In tests, a final mesh 1.6 times as dense moved 9 barriers by 0.01 eV on average (0.4% of their size, and 0.03 eV at most), and 21 vacancies' formation energies by 0.03 eV on average (1.4% of their size, and 0.13 eV at most). Cells of twice the size moved 14 barriers by 0.09 eV on average (3.0% of their size, and 0.39 eV at most), and 12 vacancies' formation energies by 0.07 eV on average (2.3% of their size, and 0.29 eV at most). VASP in our DFT code's place moved 7 barriers by 0.01 eV on average (0.3% of their size, and 0.02 eV at most), and 4 vacancies' formation energies by 0.01 eV on average (0.3% of their size, and 0.02 eV at most). The search can miss a lower path or form. Of 53 routes that a test searched again, twice as hard and with other potentials, 4 ended with a saddle or a resting form over 0.1 eV lower, and 2 with one that much higher, by up to 23% of the barrier. ", "host": {"name": "WSi₂", "structure": "tetragonal MoSi₂ type", "space_group": "I4/mmm (139)", "r²SCAN lattice constants, Å": [3.212, 3.212, 7.804], "r²SCAN bulk modulus, GPa": 234, "supercell": "192 sites, at least 15.03 Å from their images", "formation energy, eV per atom": {"r²SCAN": -0.31, "PBEsol": -0.45, "RPBE": -0.3, "optB86b-vdW": -0.31}, "r²SCAN mean Bader charges, e": {"W": 0.1, "Si": -0.05}, "r²SCAN chemical potentials, in eV from the pure elements'": {"W-rich": {"W": 0.0, "Si": -0.47}, "Si-rich": {"W": -0.93, "Si": 0.0}}}, "values": {"migration barrier, eV": {"r²SCAN": 3.95, "PBEsol": 3.91, "RPBE": 3.68, "optB86b-vdW": 3.77}, "solution energy, eV": {"r²SCAN": 1.78, "PBEsol": 1.74, "RPBE": 1.75, "optB86b-vdW": 1.63}, "highest saddle over the guest's own element, eV": {"r²SCAN": 5.73, "PBEsol": 5.65, "RPBE": 5.43, "optB86b-vdW": 5.39}, "directions": "That barrier is for travel within the (0 0 1) plane or any equivalent.", "migration barrier in all three dimensions (an upper bound), eV": {"r²SCAN": 4.23, "PBEsol": 4.05, "RPBE": 3.85, "optB86b-vdW": 3.89}, "agreement": "r²SCAN, PBEsol, RPBE and optB86b-vdW put the migration barrier from 3.68 to 3.95 eV, a spread of 7% of r²SCAN's value."}, "rates": {"about": "Each is log₁₀ of a rate in s⁻¹, as ν exp(−E/kT) with that functional's energy. ν is 7.9 THz, the frequency in a sine-shaped well of the limiting hop's r²SCAN height, length and mass. That leaves out the entropy and the number of equivalent hops, which can add two or more decades, and an error of 0.1 eV is 0.75 decades at 400 °C.", "one interstitial's passages over the highest saddle": {"100 °C": {"r²SCAN": -40.5, "PBEsol": -39.9, "RPBE": -36.8, "optB86b-vdW": -38.0}, "400 °C": {"r²SCAN": -16.7, "PBEsol": -16.3, "RPBE": -14.6, "optB86b-vdW": -15.3}, "800 °C": {"r²SCAN": -5.7, "PBEsol": -5.4, "RPBE": -4.4, "optB86b-vdW": -4.8}}}, "the lowest form, in r²SCAN": {"form": "The guest lies off the sites, 1.74 Å from the nearest.", "guest's nearest atoms' distances, Å": {"Si": [2.05, 2.05, 2.05, 2.05], "W": [2.59, 2.59, 2.59, 2.59]}, "guest's Bader charge, e": -2.36, "guest's Bader volume, Å³": 14.5, "guest's moment, μB": 0.0, "relaxation volume, Å³": 15.5, "atoms around the guest (x y z from it, Å)": "Si -1.92 0.00 0.71; Si 0.00 -1.92 -0.71; Si 1.92 0.00 0.71; Si 0.00 1.92 -0.71; W -1.66 0.00 -1.99; W 0.00 -1.66 1.99; W 1.66 0.00 -1.99; W 0.00 1.66 1.99"}, "the highest saddle, in r²SCAN": {"on a hop in which": "the guest moves 2.27 Å", "guest's nearest atoms' distances, Å": {"Si": [2.01, 2.09, 2.38, 2.47], "W": [2.33]}, "guest's moment, μB": 0.0, "relaxation volume, Å³": 19.3, "atoms around the guest (x y z from it, Å)": "Si 1.71 1.00 0.35; Si -1.48 -0.79 1.26; W -1.45 -0.83 -1.62; Si 0.24 -2.35 -0.23; Si 1.88 -1.06 1.19; W 2.00 -0.77 -1.53; W 0.31 0.89 2.50; Si 0.28 0.84 -2.66; Si -1.26 2.37 1.10; Si -2.88 0.85 -0.21; W -1.33 2.48 -1.51; W 0.29 -2.40 2.46"}, "path": {"about": "Energies here are r²SCAN's with the quicker settings, over form A, which is the lowest with the final ones. These hops can be repeated without end, and each round advances the guest by 2.27 Å along [1 1 0] on average.", "forms": {"A": {"energy, eV": 0.0, "form": "The guest lies off the sites, 1.74 Å from the nearest."}}, "hops": [{"from": "A", "to": "A", "in which": "the guest moves 2.27 Å", "top, eV": 3.94}]}, "run_times": ["r²SCAN relaxation of the perfect supercell, in our DFT code (192 atoms): 130 s on 16 vCPUs (AMD EPYC).", "r²SCAN single points at the full cutoff, on the fine mesh with a search for lower electronic states, and on the coarse mesh, in our DFT code, 4 runs (192 to 193 atoms): 855 to 1,918 s each on 32 vCPUs (AMD EPYC, Intel Xeon).", "single points in PBEsol, RPBE, optB86b-vdW, in our DFT code, 2 runs (192 to 193 atoms): 259 to 1,635 s each on 8 vCPUs (AMD EPYC).", "relaxations of a reference crystal or molecule in each functional, in our DFT code, 8 runs (1 to 8 atoms): 6 to 63 s each on 8 vCPUs (AMD EPYC).", "a search for forms and paths with the learned potential PET-OMat-S 1.0, which only proposes structures (193 atoms): 581 s on 8 vCPUs (Intel Xeon).", "a stretch of the search for the lowest path, which is many r²SCAN relaxations and elastic bands, in our DFT code, 5 runs (193 atoms): 2 to 3,476 s each on 16 vCPUs (AMD EPYC).", "a search for forms and paths with the learned potential PET-MAD-S 1.6, which only proposes structures (193 atoms): 1,500 s on 8 vCPUs (Intel Xeon)."]}